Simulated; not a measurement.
{"material": "P6₃/mmc MoS₂(0001) on Fm-3m PbSe(111)", "family": "junctions of semiconductors and insulators", "design": {"substrate": "PbSe", "film": "MoS2", "fit": 1}, "method": "One abrupt interface between two stoichiometric slabs in vacuum, at 0 K, with the film strained to the substrate. Indices are on the axes of each space group's standard setting. Each crystal was relaxed beforehand in r²SCAN+rVV10 in VASP. The learned potential PET-MAD ranked its faces and endings, and with D3 chose the arrangement, and but for magnetic metals and some other magnets set the film's thinning and inner displacements and each slab's far face, which DFT holds as they are. r²SCAN+rVV10 in our DFT code (PAW, 480 eV, dipole correction) relaxed up to 6 Å on each side of the interface, and the same atoms of each slab alone, for up to three pairs of endings. The values are those of the pair with the highest work of separation less the cost of its two cuts, which is the potential's less what the bare slabs gain in DFT. Band edges are those of the unstrained bulk crystals in HSE06, plus any spin–orbit shift, lined up by the atoms' potentials in each slab's middle, and followed to the interface along any field there. The spin–orbit shifts of PbSe are HSE06's own, on that build. They're how far the whole zone's edges move, against the mean potential, when the coupling is turned on. The spin–orbit shifts of MoS₂ are from r²SCAN in VASP.", "check_against_measurements": {"summary": "The valence offsets were compared with published measurements on 103 pairs, whatever face was measured, and the conduction offsets on 40, many of them derived from measured gaps. They were 0.91 and 0.93 eV off (root mean square). Half of the valence offsets were within 0.38 eV, but 19 missed by over 1 eV, and the worst by 3.9 eV. Sorted afterwards, those with a face that is said to be made neutral by a partly filled plane, or with a warning of a field, did no better than predicting no change, and those with a gap of over 6 eV were about 1.2 eV off. The work and the dipole are unchecked. About a fifth of the library was added after this comparison: most of its magnets, ordered alloys and semimetals, every crystal of over 24 atoms, and those with Pr, Nd or a noble gas.", "properties": {"valence offset": {"bar": "missed, with a mean error in a change of 0.92 eV, against a bar of 0.35 and 1.76 for predicting no change", "least_change_taken_as_resolved": "0.95 eV"}, "conduction offset": {"bar": "missed, with a mean error in a change of 0.70 eV, against a bar of 0.35 and 1.42 for predicting no change", "least_change_taken_as_resolved": "0.95 eV"}}}, "known_limit": "Our DFT code often warns that a k-mesh, which is shifted off Γ, lacks the crystal's symmetry. For 107 bulk crystals with that warning, the HSE06 gaps were within 0.1 eV of VASP's. Its effect on the slabs is untested.", "warnings": ["Nothing tests how far the two crystals would react in time, or whether this interface could be grown. Other faces, endings or oxygen contents can give very different values."], "caution": "Some of these results are doubtful; see the notes after them.", "substrate": {"formula": "PbSe", "space_group": "Fm-3m", "lattice_lengths_A": [6.145, 6.145, 6.145], "face": "(111)", "cells_in_the_ending": 2, "outer_planes_before_relaxing": "Pb, Se₂ at 1.8 Å", "on_the_relaxed_bare_face": "each element's outermost atom lies at a depth of 0.0 Å for Pb and 1.3 Å for Se", "hse06_gap_eV": 0.15, "r2scan_rvv10_gap_without_spin_orbit_coupling_eV": 0.57, "spin_orbit_coupling_included": true, "bare_ionisation_energy_eV": 4.08, "bare_electron_affinity_eV": 3.93}, "film": {"formula": "MoS2", "space_group": "P6_3/mmc", "lattice_lengths_A": [3.175, 3.175, 12.402], "face": "(0001)", "cells_in_the_ending": 1, "outer_planes_before_relaxing": "S, Mo at 1.6 Å", "on_the_relaxed_bare_face": "each element's outermost atom lies at a depth of 0.0 Å for S and 1.5 Å for Mo", "note": "The lattice lengths are the unstrained crystal's, and the bare levels the strained film's.", "hse06_gap_eV": 1.45, "r2scan_rvv10_gap_without_spin_orbit_coupling_eV": 1.01, "spin_orbit_coupling_included": true, "bare_ionisation_energy_eV": 5.9, "bare_electron_affinity_eV": 4.45}, "fit": "7 cells of MoS₂(0001) on 4 of PbSe(111), with [41-50] along [10-1], in 65.4 Å² and 140 atoms; the film is strained by +3.5% and +3.5% in the plane and −1.3% along its normal", "values": {"valence_offset_eV": -1.03, "conduction_offset_eV": 0.26, "work_of_separation_J_per_m2": 0.28, "shortest_distance_across_A": 3.23, "interface_dipole_eV": 0.78, "alignment": "straddling (type I), with the lower conduction edge in PbSe and the higher valence edge in PbSe"}, "standard_errors": {}, "definitions": {"valence_offset_eV": "The film's valence edge less the substrate's.", "conduction_offset_eV": "The film's conduction edge less the substrate's.", "work_of_separation_J_per_m2": "The energy to part the interface into two relaxed slabs, with the film still strained.", "shortest_distance_across_A": "The shortest distance between an atom of the substrate and one of the film.", "interface_dipole_eV": "How far joining raises the film's levels against the substrate's, from where a common vacuum level puts them."}, "search": ["the learned potential PET-MAD, with D3's dispersion, relaxed 32 placings, and has a work of separation of 0.38 J/m² for this one", "PbSe(111) is made neutral by a partly filled outer plane, and ends, before relaxing and in 2 cells of its face, in Pb, Se₂ at 1.8 Å", "MoS₂ ends, before relaxing and in one cell of its face, in S, Mo at 1.6 Å"], "other_endings": [], "bonding": "shortest distance across 3.23 Å (S–Pb, the film's atom first); contacts within 1.17 times their covalent radii and 0.7 Å of both atoms' shortest: none", "structure": {"cell_A": [[-8.69, 0.0, 0.0], [4.345, -7.526, 0.0], [0.0, 0.0, 61.44]], "symbols": "Pb Se Se Pb Pb Se Se Pb Pb Se Se Pb Pb Se Se Pb Pb Se Se Pb Pb Se Se Pb Pb Se Se Pb Pb Se Se Pb Pb Se Se Pb Pb Se Se Pb Pb Se Se Pb Pb Se Se Pb Pb Se Se Pb Pb Se Se Pb S Mo S S Mo S S Mo S S Mo S S Mo S S Mo S S Mo S S Mo S S Mo S S Mo S S Mo S S Mo S S Mo S S Mo S S Mo S S Mo S S Mo S S Mo S S Mo S S Mo S S Mo S S Mo S S Mo S S Mo S S Mo S S Mo S S Mo S S Mo S", "substrate_atoms": 56, "positions_from_the_learned_potential_A": [[-0.1, -5.08, 6.55], [-2.11, -6.23, 8.04], [-0.09, -2.56, 7.93], [2.16, -3.78, 9.86], [-2.23, -3.79, 9.72], [0.05, -4.98, 11.62], [-4.4, -5.05, 11.55], [-2.17, -6.27, 13.36], [-0.0, -2.51, 13.36], [2.17, -3.76, 15.13], [-2.17, -3.76, 15.13], [-0.0, -5.02, 16.91], [-4.35, -5.02, 16.91], [-2.17, -6.27, 18.68], [-0.0, -2.51, 18.68], [2.17, -3.76, 20.46], [-2.17, -3.76, 20.46], [-0.0, -5.02, 22.23], [-4.35, -5.02, 22.23], [-2.17, -6.27, 24.0], [-0.0, -2.51, 24.0], [-6.48, -3.73, 25.75], [-2.23, -3.79, 25.69], [0.05, -5.0, 27.6], [-4.37, -5.04, 27.57], [-2.14, -6.21, 29.31], [-0.0, -2.51, 29.2], [-2.0, -3.7, 30.77], [-2.28, -1.32, 6.55], [-4.28, -2.46, 8.04], [2.08, -6.32, 7.93], [-0.01, -0.01, 9.86], [-4.4, -0.03, 9.72], [-2.12, -1.22, 11.62], [-6.57, -1.28, 11.55], [-4.35, -2.51, 13.36], [2.17, -6.27, 13.36], [-0.0, -0.0, 15.13], [-4.35, -0.0, 15.13], [-2.17, -1.25, 16.91], [-6.52, -1.25, 16.91], [-4.35, -2.51, 18.68], [2.17, -6.27, 18.68], [-0.0, -0.0, 20.46], [-4.35, -0.0, 20.46], [-2.17, -1.25, 22.23], [-6.52, -1.25, 22.23], [-4.35, -2.51, 24.0], [2.17, -6.27, 24.0], [-4.29, -7.5, 25.76], [-4.38, -0.02, 25.67], [-2.13, -1.22, 27.62], [-6.53, -1.27, 27.54], [-4.26, -2.5, 29.37], [2.11, -6.3, 29.27], [0.04, -7.49, 30.75], [-4.74, -4.7, 54.89], [2.09, -4.34, 53.36], [-4.74, -4.7, 51.84], [2.1, -4.34, 48.8], [-4.73, -4.7, 47.28], [2.1, -4.34, 45.75], [-4.73, -4.7, 42.69], [2.1, -4.34, 41.16], [-4.73, -4.7, 39.63], [2.09, -4.34, 36.63], [-4.75, -4.71, 35.1], [2.09, -4.34, 33.57], [-1.63, -3.62, 54.89], [-3.5, -3.26, 53.36], [-1.64, -3.62, 51.84], [-3.49, -3.27, 48.8], [-1.63, -3.62, 47.28], [-3.49, -3.27, 45.75], [-1.63, -3.62, 42.69], [-3.49, -3.27, 41.16], [-1.63, -3.62, 39.63], [-3.5, -3.26, 36.63], [-1.63, -3.62, 35.1], [-3.51, -3.26, 33.6], [-4.12, -1.47, 54.89], [-5.98, -1.11, 53.36], [-4.12, -1.47, 51.84], [-5.97, -1.12, 48.8], [-4.11, -1.47, 47.28], [-5.97, -1.12, 45.75], [-4.11, -1.47, 42.69], [-5.97, -1.11, 41.16], [-4.11, -1.47, 39.63], [-5.99, -1.11, 36.63], [-4.12, -1.47, 35.11], [-5.98, -1.11, 33.58], [-7.22, -2.55, 54.89], [-0.39, -2.19, 53.36], [1.47, -2.55, 51.84], [-0.39, -2.19, 48.8], [-7.22, -2.55, 47.28], [-0.39, -2.19, 45.75], [-7.21, -2.55, 42.69], [-0.39, -2.19, 41.16], [-7.22, -2.55, 39.63], [-0.39, -2.19, 36.63], [1.47, -2.55, 35.1], [-0.39, -2.19, 33.57], [-1.01, -0.4, 54.89], [-2.87, -0.04, 53.36], [-1.01, -0.4, 51.84], [-2.87, -0.04, 48.8], [-1.01, -0.4, 47.28], [-2.87, -0.04, 45.75], [-1.01, -0.4, 42.69], [-2.87, -0.04, 41.16], [-1.01, -0.4, 39.63], [-2.87, -0.03, 36.63], [-1.0, -0.4, 35.1], [-2.86, -0.04, 33.6], [0.85, -5.77, 54.89], [-1.01, -5.41, 53.36], [0.85, -5.77, 51.84], [-1.01, -5.42, 48.8], [0.85, -5.77, 47.28], [-1.01, -5.42, 45.75], [0.86, -5.77, 42.69], [-1.01, -5.42, 41.16], [0.85, -5.77, 39.63], [-1.01, -5.41, 36.62], [0.86, -5.77, 35.1], [-1.01, -5.42, 33.58], [-2.25, -6.85, 54.89], [-4.12, -6.49, 53.36], [-2.26, -6.85, 51.84], [-4.11, -6.49, 48.8], [-2.25, -6.85, 47.28], [-4.11, -6.49, 45.75], [-2.25, -6.85, 42.69], [-4.11, -6.49, 41.16], [-2.25, -6.85, 39.63], [-4.11, -6.49, 36.63], [-2.26, -6.85, 35.1], [-4.12, -6.49, 33.57]], "relaxed_positions_A": [[-0.1, -5.08, 6.55], [-2.11, -6.23, 8.04], [-0.09, -2.56, 7.93], [2.16, -3.78, 9.86], [-2.23, -3.79, 9.72], [0.05, -4.98, 11.62], [-4.4, -5.05, 11.55], [-2.17, -6.27, 13.36], [0.0, -2.51, 13.36], [2.17, -3.76, 15.13], [-2.17, -3.76, 15.13], [0.0, -5.02, 16.91], [-4.35, -5.02, 16.91], [-2.17, -6.27, 18.68], [0.0, -2.51, 18.68], [2.17, -3.76, 20.46], [-2.17, -3.76, 20.46], [0.0, -5.02, 22.23], [-4.35, -5.02, 22.23], [-2.17, -6.27, 24.0], [0.0, -2.51, 24.0], [-6.5, -3.74, 25.77], [-2.22, -3.79, 25.75], [0.07, -4.99, 27.62], [-4.35, -5.01, 27.49], [-2.18, -6.24, 29.34], [0.03, -2.51, 29.26], [-2.01, -3.71, 30.69], [-2.28, -1.32, 6.55], [-4.28, -2.46, 8.04], [2.08, -6.32, 7.93], [-0.01, -0.01, 9.86], [-4.4, -0.03, 9.72], [-2.12, -1.22, 11.62], [-6.57, -1.28, 11.55], [-4.35, -2.51, 13.36], [2.17, -6.27, 13.36], [0.0, 0.0, 15.13], [-4.35, 0.0, 15.13], [-2.17, -1.25, 16.91], [-6.52, -1.25, 16.91], [-4.35, -2.51, 18.68], [2.17, -6.27, 18.68], [0.0, 0.0, 20.46], [-4.35, 0.0, 20.46], [-2.17, -1.25, 22.23], [-6.52, -1.25, 22.23], [-4.35, -2.51, 24.0], [2.17, -6.27, 24.0], [-4.31, -7.51, 25.79], [-4.37, -0.02, 25.73], [-2.11, -1.21, 27.64], [-6.51, -1.25, 27.48], [-4.29, -2.5, 29.41], [2.14, -6.29, 29.32], [0.04, -7.47, 30.69], [-4.74, -4.7, 54.95], [2.09, -4.34, 53.42], [-4.74, -4.7, 51.89], [2.09, -4.34, 48.86], [-4.74, -4.7, 47.33], [2.09, -4.34, 45.81], [-4.73, -4.7, 42.74], [2.09, -4.34, 41.22], [-4.74, -4.7, 39.69], [2.09, -4.35, 36.6], [-4.74, -4.71, 35.08], [2.09, -4.35, 33.55], [-1.64, -3.62, 54.95], [-3.5, -3.26, 53.42], [-1.64, -3.62, 51.89], [-3.49, -3.27, 48.86], [-1.63, -3.62, 47.33], [-3.49, -3.27, 45.81], [-1.63, -3.63, 42.74], [-3.49, -3.27, 41.22], [-1.63, -3.62, 39.69], [-3.5, -3.27, 36.61], [-1.63, -3.62, 35.08], [-3.51, -3.26, 33.58], [-4.12, -1.47, 54.95], [-5.98, -1.11, 53.42], [-4.12, -1.47, 51.89], [-5.98, -1.12, 48.86], [-4.11, -1.47, 47.33], [-5.98, -1.12, 45.81], [-4.11, -1.48, 42.74], [-5.98, -1.12, 41.22], [-4.11, -1.47, 39.69], [-5.98, -1.12, 36.6], [-4.12, -1.47, 35.09], [-5.98, -1.12, 33.56], [-7.22, -2.55, 54.95], [-0.39, -2.19, 53.42], [1.47, -2.55, 51.89], [-0.39, -2.19, 48.86], [-7.22, -2.55, 47.33], [-0.39, -2.19, 45.81], [-7.22, -2.55, 42.74], [-0.39, -2.19, 41.22], [-7.22, -2.55, 39.69], [-0.39, -2.2, 36.61], [1.47, -2.56, 35.08], [-0.39, -2.2, 33.56], [-1.01, -0.4, 54.95], [-2.88, -0.04, 53.42], [-1.02, -0.4, 51.89], [-2.87, -0.04, 48.86], [-1.01, -0.4, 47.33], [-2.87, -0.04, 45.81], [-1.01, -0.4, 42.74], [-2.87, -0.04, 41.22], [-1.01, -0.4, 39.69], [-2.87, -0.04, 36.61], [-1.0, -0.41, 35.09], [-2.86, -0.05, 33.58], [0.85, -5.77, 54.95], [-1.02, -5.41, 53.42], [0.84, -5.77, 51.89], [-1.01, -5.42, 48.86], [0.85, -5.77, 47.33], [-1.01, -5.42, 45.81], [0.85, -5.78, 42.74], [-1.01, -5.42, 41.22], [0.85, -5.77, 39.69], [-1.01, -5.42, 36.6], [0.86, -5.78, 35.08], [-1.01, -5.42, 33.56], [-2.26, -6.85, 54.95], [-4.12, -6.49, 53.42], [-2.26, -6.85, 51.89], [-4.11, -6.49, 48.86], [-2.25, -6.85, 47.33], [-4.11, -6.49, 45.81], [-2.25, -6.85, 42.74], [-4.11, -6.49, 41.22], [-2.25, -6.85, 39.69], [-4.11, -6.49, 36.6], [-2.25, -6.85, 35.08], [-4.11, -6.5, 33.55]], "largest_force_eV_per_A": 0.011}, "notes_on_the_results": {"warnings": ["PbSe's bare levels, and so the dipole, are those of its partly filled plane, and may be far from a real surface's. So may the line-up, where the crystals hardly bond.", "Spin–orbit coupling may close or invert PbSe's gap, so its edges may be out by a few tenths of an eV.", "The comparison with measurements had no search of the whole zone, and took every spin–orbit shift from r²SCAN, so it doesn't test how the edges of PbSe are found here."]}, "run_times": ["structure search with the learned potential PET-MAD and D3 (140 atoms): 137 s on 16 vCPUs (AMD EPYC).", "r²SCAN+rVV10 potentials and edges of a bulk crystal in our DFT code, 2 runs (2 to 6 atoms): 4 to 5 s each on 16 vCPUs (AMD EPYC, Intel Xeon).", "HSE06 band edges of a bulk crystal in our DFT code, 2 runs (2 to 6 atoms): 6 s each on 16 vCPUs (AMD EPYC).", "r²SCAN+rVV10 relaxation of a slab in our DFT code, 3 runs (56 to 140 atoms): 42 to 475 s each on 16 vCPUs (AMD EPYC).", "r²SCAN+rVV10 single point of a slab in our DFT code, 3 runs (56 to 140 atoms): 35 to 560 s each on 16 vCPUs (AMD EPYC, Intel Xeon).", "HSE06 band edges of PbSe, at listed points and over the zone, in our DFT code (2 atoms): 9 s on 16 vCPUs (Intel Xeon).", "HSE06 band edges of PbSe over the zone, without and with spin–orbit coupling, each started from r²SCAN, in our DFT code (2 atoms): 41 s on 16 vCPUs (Intel Xeon).", "HSE06 band edges of MoS₂, at listed points and over the zone, in our DFT code (6 atoms): 10 s on 16 vCPUs (AMD EPYC)."]}